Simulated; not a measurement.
{"formula": "Co4GaS8", "space_group": "F-43m", "property": "a calculation that gave no result", "of": {"calculation": "the spins' linear response", "settings": {"transition": "Curie", "functional": "r2SCAN"}}, "method": {"name": "the spins' linear response, for the crystal as relaxed in r²SCAN", "program": "dft"}, "caution": "The crystal's structure or ground state is in some doubt; see the notes after the results.", "structure": {"cell": {"a": 9.529}, "sites": [["Co", "16e", 0.3793, 0.3793, 0.3793], ["Ga", "4a", 0, 0, 0], ["S", "16e", 0.1383, 0.1383, 0.1383], ["S", "16e", 0.6109, 0.6109, 0.6109]], "relaxed_in": "r²SCAN", "starting_structure": "a guess, made by putting other elements into a structure that a learned potential had relaxed, and scaling its cell"}, "ground_state": {"method": "r²SCAN", "program": "dft", "energy_above_hull_meV_per_atom": 42, "magnetic_order": "ferromagnetic", "kind_of_order_is_decided_in_this_method": false}, "notes_on_the_results": {"notes": ["The calculation in r²SCAN gave no ordering temperature. On the response's finer mesh some of its spins lose over half of their moment, which makes it another magnetic state, so there are no values.", "The remaining notes are on the crystal's structure and ground state.", "The magnetic order is undecided, since the lowest states are too close to rank with confidence. DFT often gives a metal weak moments that the real one lacks, so this one's may not be real.", "The ground state's Fermi level lies less than 0.1 eV below a gap of about 0.8 eV, with 1 hole between them for every 13 atoms."]}, "run_times": {"this_calculation": ["r²SCAN single point (13 atoms, 4×4×4 k-mesh, spin-polarised, light settings): 15 s on 4 vCPUs (AMD EPYC).", "r²SCAN single point with exchange couplings (13 atoms, 432 k-points, spin-polarised): 9.1 min on 16 vCPUs (AMD EPYC).", "Together these used 2.4 vCPU-hours."]}}